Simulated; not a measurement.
{"material": "Fm-3m TbAs(100) on P-3m1 AgBiS₂(0001)", "family": "metals on semiconductors and insulators", "design": {"substrate": "AgBiS2", "film": "TbAs", "fit": 1}, "method": "Our DFT code. r²SCAN+rVV10 with PAW at 480 eV and a dipole correction, on two stoichiometric slabs that meet at one interface, in vacuum. A metal's slab is about 12 Å thick, and another's about 18 to 22 Å, or less in the densest crystals. The learned potential PET-MAD, with D3, thins the strained film, relaxes each slab's far face, and searches the placings of a few stored endings. It moves a magnetic metal, and some other magnets, only as a whole, and those thin as a usual metal does. For up to three pairs of endings, DFT then relaxes up to 6 Å on each side of the interface, with the rest of the film rigid, and the same atoms of each slab alone. The values are those of the pair with the highest work of separation less the cost of its two cuts, which is the potential's less what the bare slabs gain in DFT. Band edges are the unstrained bulk crystals' in HSE06, plus spin–orbit shifts from r²SCAN in VASP where an element is as heavy as Cu (in a magnet, only with Se, Br, Te or I). They are lined up by the atoms' potentials in each slab's middle, and followed to the interface along any field there. Where a metal's carriers enter r²SCAN's own bands, they are read just behind the relaxed atoms. The crystals were relaxed once beforehand in VASP's r²SCAN+rVV10, and PET-MAD ranked their faces.", "check_against_measurements": {"summary": "The barriers were compared with published measurements on 249 pairs, whatever face was measured and with a pair's two barriers related by its measured gap, and were 0.45 eV off for electrons and 0.53 for holes (root mean square), with the largest misses on wide gaps. Their differences between two substrates under one metal beat predicting none, though for electrons only narrowly without the gaps of over 5 eV, but those between two metals on one substrate didn't: they were 0.44 eV off against 0.38, though 70% of those measured at 0.2 eV or more had the right sign. The works were compared with those of 62 pairs, mostly from liquid drops on ceramics or glass and then raised by 28% (the median by which the solid metals' calculated surface energies exceed their liquids' measured surface tensions), and were 0.76 J/m² too high on average, most of all on nitrides, SiC and diamond, and their differences were worse than predicting none (1.04 against 0.54 J/m²). The dipole is unchecked. Where two metals' barriers were calculated to differ by 0.65 eV or more, the measured difference was typically a third of that, so a ranking of metals is the calculation's, and may not hold in real contacts. The 25 electron barriers that were calculated at 0.6 eV or less, with 1.5 eV or more for holes, were 0.5 eV too low on average. About a fifth of the library was added after this comparison: most of its magnets, ordered alloys and semimetals, every crystal of over 24 atoms, and those with Pr, Nd or a noble gas. Eleven electron barriers with those metals, seven of them Cr's, were then 0.77 eV off, or 0.43 without Cr on BN, which was 2.2 eV too low. Three more were stopped unfinished.", "properties": {"electron barrier": {"bar": "missed, with an error in a change of substrate of 0.63 eV, against a bar of 0.40 and 1.31 for predicting no change", "least_change_taken_as_resolved": "0.65 eV"}, "hole barrier": {"bar": "missed, with an error in a change of substrate of 0.80 eV, against a bar of 0.40 and 1.71 for predicting no change", "least_change_taken_as_resolved": "0.8 eV"}}, "failed": {"a barrier's change between two metals on one substrate": "an error of 0.44 eV, against a bar of 0.40 and 0.38 for predicting no change", "work of separation": "an error in a change of 1.04 J/m², against a bar of 0.45 and 0.54 for predicting no change"}}, "known_limit": "Against measurements of liquid metals on crystals with a gap, this method's works of separation did worse than predicting no change. They are those of ideal, clean faces, and can be many times the measured ones, above all on diamond, SiC and nitrides. Where our DFT code holds a lanthanide's 4f shell in the core, it uses pslibrary's PAW files with an added f projector. That projector was set by agreement with VASP, so a repeat in VASP isn't wholly independent.", "no_result": "The band edges of bulk AgBiS₂ couldn't be calculated, so no DFT was run on the interface. The electrons did not reach self-consistency.", "run_times": ["r²SCAN+rVV10 potentials and edges of a bulk crystal in our DFT code (12 atoms): 5 s on 16 vCPUs (AMD EPYC).", "HSE06 band edges of a bulk crystal in our DFT code (12 atoms): 21 s on 16 vCPUs (Intel Xeon).", "a step, with no result: 388 s on 16 vCPUs (AMD EPYC).", "structure search with the learned potential PET-MAD and D3 (184 atoms): 311 s on 16 vCPUs (Intel Xeon)."]}